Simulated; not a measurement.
{"formula": "Li10N3At", "space_group": "P-6m2", "property": "Bader charges", "method": {"name": "r²SCAN, with Bader's analysis of the density", "program": "our DFT code", "known_error": "In our tests on over 100 crystals, our DFT code's and VASP's mean charges of an element differed by 0.01 e in the median, and by about 0.3 e at most, in perchlorates, where our DFT code's match a calculation with all the electrons."}, "notes": ["A Bader charge is not an oxidation state: in a salt it's usually smaller, and in an alloy it also counts how the atoms share the space.", "Our own script averages the atoms' charges, and gives any maximum of the density on a bond between two like atoms of a non-metal or metalloid to those atoms.", "The values leave out spin–orbit coupling.", "The remaining notes are on the crystal's structure and ground state.", "Nearly all the compounds of At from which the hull is built are copies of like elements' compounds, so a missing competing phase is likelier than usual.", "Spin–orbit coupling, left out unless a result names it, is strong in At. In our r²SCAN tests it raised four astatides' formation energies by 0.2 eV per At atom, lowered KAtF₄'s by as much, and narrowed the astatides' gaps by up to 0.9 eV.", "The gap in r²SCAN is typically 20 to 30% too narrow, by our tests."], "structure": {"cell": {"a": 7.462, "c": 3.944}, "sites": [["Li", "1a", 0, 0, 0], ["Li", "3j", 0.1595, 0.8405, 0], ["Li", "3j", 0.554, 0.446, 0], ["Li", "3k", 0.8412, 0.1588, 0.5], ["N", "3j", 0.8424, 0.1576, 0], ["At", "1d", "1/3", "2/3", 0.5]], "relaxed_in": "r²SCAN", "starting_structure": "a guess, made by putting other elements into another crystal's structure, with its cell estimated from like compounds, by learned potentials and a fit to DFT's volumes"}, "values": {"mean_charges_e": {"Li": 0.86, "N": -2.51, "At": -1.03}, "mean_basin_volumes_Å3": {"Li": 3.7, "N": 33.2, "At": 53.2}}, "ground_state": {"method": "r²SCAN", "program": "our DFT code", "energy_above_hull_meV_per_atom": 0, "magnetic_order": "none"}, "run_times": {"this_property": ["Our DFT code, r²SCAN single point with Bader charges (14 atoms, 250 k-points): 22 s on 4 vCPUs (Intel Xeon)."]}}